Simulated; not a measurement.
{"formula": "Fr2YAgI6", "space_group": "Fm-3m", "property": "effective masses", "method": {"name": "r²SCAN+rVV10 without spin–orbit coupling or phonons, as the bare bands' conductivity masses, averaged over each edge's carriers at 300 K", "program": "The DFT code and BoltzTraP2 26.3.1", "known_error": "In our tests against HSE06 with spin–orbit coupling, r²SCAN's mean masses were 8% off for the electrons of 12 semiconductors and 13% off for the holes of nine, which were mostly too light."}, "notes": ["The distance to the next band is the least at one k-point, among the states within 0.1 eV of the edge.", "Spin–orbit coupling on its heavy atoms can change the masses markedly.", "Spin–orbit coupling splits a degenerate valence top, and in our tests on nine cubic crystals made the holes' density-of-states mass 1.8 times lighter.", "The remaining notes are on the crystal's structure and ground state.", "Nearly all the compounds of Fr from which the hull is built are copies of like elements' compounds, so a missing competing phase is likelier than usual.", "r²SCAN+rVV10 puts Cu's and Ag's filled d levels too high, so such a compound's gap is typically 1 to 2 eV too narrow, and can close.", "With spin–orbit coupling a gap in r²SCAN+rVV10 is usually too narrow, so it needn't be nearer the real one than the gap without."], "caution": "Some of these results are doubtful; see the notes after them.", "values": {"electron_mass_mₑ": 0.42, "electron_density_of_states_mass_mₑ": 0.97, "effective_density_of_conduction_states_at_300_K_per_cm3": 2.4e+19, "conduction_bottom_at": "X", "distance_to_the_next_conduction_band_eV": 0.18, "hole_mass_mₑ": 0.68, "hole_density_of_states_mass_mₑ": 5.5, "effective_density_of_valence_states_at_300_K_per_cm3": 3.3e+20, "valence_top_at": "L", "distance_to_the_next_valence_band_eV": 0.0}, "structure": {"cell": {"a": 11.991}, "sites": [["Fr", "8c", 0.25, 0.25, 0.25], ["Ag", "4a", 0, 0, 0], ["Y", "4b", 0.5, 0.5, 0.5], ["I", "24e", 0.2496, 0, 0]], "relaxed_in": "r²SCAN+rVV10", "starting_structure": "a guess, made by putting other elements into another crystal's structure, with its cell estimated from like compounds, by learned potentials and a fit to DFT's volumes"}, "ground_state": {"method": "r²SCAN+rVV10", "program": "dft", "energy_above_hull_meV_per_atom": 12, "magnetic_order": "none"}, "notes_on_the_results": {"notes": ["Two bands meet at the valence top, to within 5 meV.", "HSE06 puts the conduction bottom at Γ, so the electrons' masses may differ from these."]}, "run_times": {"this_property": ["r²SCAN+rVV10 single point with band energies (10 atoms, 3×3×3 k-mesh, bands at 10 k-points): 38 s on 4 vCPUs (Intel Xeon).", "r²SCAN+rVV10 single point with band energies, 5 runs (10 atoms, 3×3×3 k-mesh): from 21 s (bands at 69 k-points) to 91 s (bands at 320 k-points) on 16 vCPUs (Intel Xeon), summing to 4.7 min.", "BoltzTraP2, band interpolation and Boltzmann transport (10 atoms, 10 bands, 509 irreducible k-points): 8 s on 4 vCPUs (AMD EPYC).", "Together these used 79 vCPU-minutes."]}}